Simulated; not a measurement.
{"property": "how strain changes a point defect's energies", "host": "polar Hf0.5Zr0.5O2 with its cations ordered", "formula": "HfZrO4", "defect": "Y on a site of Zr paired with Y on a site of Zr", "symbol": "Y_Zr–Y_Zr", "method": "Plane-wave PAW DFT, in a supercell of 144 sites with one k-point away from Γ, Gaussian smearing of 0.01 eV and no symmetry, at 0 K and without vibrations, dispersion or spin–orbit coupling. Each charge starts from its own lowest site, structure and spin, which a search of many sites, rebonded shapes and random moves had found in r²SCAN and HSE06, without strain and with an older build. HSE06 relaxed the atoms to 0.005 eV/Å without strain, and to 0.01 at each strain of the series. DD-r²SCAN and r²SCAN each moved the atoms again, without strain. Each method has its own lattice and elastic constants, and its cutoff's middle is 510 eV in HSE06, 570 eV in DD-r²SCAN and 570 eV in r²SCAN. DD-r²SCAN is a dielectric-dependent global hybrid on r²SCAN, whose 20.5% of exact exchange is the inverse of r²SCAN's optical permittivity. Each relaxed cell was searched for lower electronic states. A strained one starts from the unstrained structure and magnetic order, so another form may come lower under strain. Dipoles come from the stress less the perfect supercell's, averaged over the defect's own symmetry. Charged formation energies have Kumagai and Oba's correction, with r²SCAN's static permittivity and its slope in the strain. Their dipoles take the band edge's own slope, in place of the program's estimated offset.", "known_error": "Against measurements, and as a share of their mean size, HSE06 missed the volumes of 12 dopants in Si, Ge, GaAs and diamond by 20% on average, the pressure shifts of 16 levels in Si, Ge, GaAs and InP by 19%, and the traceless dipoles of 6 defects in Si and diamond by 26%, with every clear sign right. Most of those levels' shifts are largely the band's own. No other host was checked, and so no oxide or nitride.", "definitions": "Strain and stress are positive in tension. The conventional cell's a lies along x and its b in the plane of x and y, and tensors are listed as xx, yy, zz, yz, xz and xy. The elastic dipole is minus the formation energy's slope in the strain, with the atoms' chemical potentials fixed. The relaxation volume is that energy's slope in the pressure, where 1 Å³ is 6.24 meV/GPa. It's the crystal's change of volume at a fixed number of sites. An atom's listed neighbours are only its nearest, and may leave out bonds that are over about a tenth longer. A charged defect's values depend on where its electrons go, and have the Fermi level tied to the valence band's top unless they name the conduction band. Where a strain splits either edge, dipoles and slopes take its mean, while the series takes the highest valence state and the lowest conduction one. Under biaxial strain the crystal is a film on the named plane with a free face, and under uniaxial stress a bar along the named direction with free sides, both by linear elasticity. The values hold only for the printed form and its copies under the host's symmetry. Any form on an unlike site or along an unlike bond wasn't strained, though it can lie close in energy and have slopes of the other sign.", "notes": ["At the charge -2: In the search this pair lay above its separated parts at every Fermi level, so it isn't bound, and would last only while they can't move.", "By the search it can also take the charge +1, at which it wasn't strained."], "host_crystal": {"space_group": "Pc", "a_b_c_Å": {"HSE06": [5.256, 5.046, 5.072], "DD-r²SCAN": [5.242, 5.034, 5.059], "r²SCAN": [5.265, 5.051, 5.078]}, "β_in_HSE06_degrees": 90.2, "volume_per_atom_Å3": {"HSE06": 11.21, "DD-r²SCAN": 11.13, "r²SCAN": 11.25}, "bulk_modulus_GPa": {"HSE06": 215, "DD-r²SCAN": 227, "r²SCAN": 214}, "elastic_constants_in_HSE06_GPa": {"C11": 370, "C12": 141, "C13": 105, "C22": 415, "C23": 132, "C25": 3, "C33": 406, "C35": 3, "C44": 95, "C46": -2, "C55": 88, "C66": 130}, "band_gap_eV": {"HSE06": 5.63, "DD-r²SCAN": 6.36, "r²SCAN": 4.47}, "gap_under_pressure_meV_per_GPa": {"HSE06": 10.9, "DD-r²SCAN": 13.5, "r²SCAN": 13.0}, "dipole_to_add_per_unit_charge_for_the_conduction_band_in_HSE06_eV": [-0.3, 3.6, 4.3, 0.0, 0.6, 0.0]}, "states": [{"charge": 0, "net_spin_μB": 0, "structure_in_HSE06": {"point_group_within_0.1_Å": "1", "in_words": "One Y has 7 O at 2.16 to 2.35 Å, and lies on a site of Zr, which in the perfect crystal has 7 neighbours at a mean 2.16 Å. One Y has 7 O at 2.11 to 2.47 Å, and lies on a site of Zr, which in the perfect crystal has 7 neighbours at a mean 2.16 Å. The host's other largest moves are O by 0.80 Å, O by 0.49 Å, O by 0.36 Å and Hf by 0.30 Å.", "nearest_atoms_Å": ["Y 1.30 1.33 0.01", "Y -1.30 -1.32 -0.01", "O -0.49 0.41 -0.89", "O 2.18 -0.47 -0.80", "O 0.09 -2.43 1.32", "O 2.73 2.40 1.35", "O -3.15 -0.29 -0.83", "O -2.47 -2.78 -1.29", "O 0.28 -2.42 -1.32", "O 0.16 2.84 -1.32", "O 2.92 2.40 -1.30", "O 0.05 2.79 1.33", "O -2.60 -2.73 1.35", "O 0.39 0.17 1.84", "O -2.34 -0.07 1.85", "O -3.75 0.24 1.77", "Hf -3.68 -1.61 2.71"]}, "Bader_charges_and_volumes_in_HSE06": "Y +2.27 e and 11.4 Å³; Y +2.27 e and 11.6 Å³; the perfect host's Hf +2.78 e and 9.7 Å³; the perfect host's O -1.38 e and 11.9 Å³; the perfect host's Zr +2.74 e and 9.8 Å³", "elastic_dipole_eV": {"HSE06": [13.0, 29.4, 27.2, -2.2, -5.3, 0.1], "DD-r²SCAN": [13.5, 30.5, 28.0, -2.4, -5.6, 0.2], "r²SCAN": [12.6, 29.2, 26.8, -2.2, -5.4, 0.2]}, "relaxation_volume_Å3": {"HSE06": 16.8, "DD-r²SCAN": 16.7, "r²SCAN": 16.8}, "slopes_of_the_formation_energy": {"meV_per_%_of_biaxial_strain": {"(0 0 1)": {"HSE06": -266, "DD-r²SCAN": -272, "r²SCAN": -257}}, "meV_per_%_of_strain_under_uniaxial_stress": {"[1 0 0]": {"HSE06": 0, "DD-r²SCAN": 7, "r²SCAN": 9}}}}, {"charge": -2, "net_spin_μB": 0, "structure_in_HSE06": {"point_group_within_0.1_Å": "1", "in_words": "One Y has 7 O at 2.16 to 2.34 Å, and lies on a site of Zr, which in the perfect crystal has 7 neighbours at a mean 2.16 Å. One Y has 7 O at 2.15 to 2.38 Å, and lies on a site of Zr, which in the perfect crystal has 7 neighbours at a mean 2.16 Å.", "nearest_atoms_Å": ["Y 1.32 1.20 0.01", "Y -1.32 -1.21 -0.01", "O 2.19 2.98 -0.82", "O -0.46 -3.03 -0.79", "O 0.07 -0.18 1.37", "O 2.75 0.11 1.30", "O 0.22 -0.19 -1.39", "O -0.56 2.22 -0.81", "O -3.19 -2.24 -0.82", "O 0.65 2.24 1.93", "O -1.97 -2.23 1.94", "O -2.50 0.25 -1.35", "O -2.64 0.21 1.29", "O 2.94 0.10 -1.33"]}, "Bader_charges_and_volumes_in_HSE06": "Y +2.27 e and 11.4 Å³; Y +2.27 e and 11.4 Å³", "elastic_dipole_eV": {"HSE06": [12.0, 23.8, 22.3, 0.0, -1.5, -0.1], "DD-r²SCAN": [13.0, 24.7, 23.1, 0.0, -1.8, -0.1], "r²SCAN": [11.9, 23.1, 21.9, 0.0, -1.6, 0.0]}, "relaxation_volume_Å3": {"HSE06": 14.0, "DD-r²SCAN": 14.1, "r²SCAN": 13.9}, "relaxation_volume_with_the_Fermi_level_at_the_conduction_band_Å3": {"HSE06": 10.5, "DD-r²SCAN": 9.8, "r²SCAN": 9.8}, "slopes_of_the_formation_energy": {"meV_per_%_of_biaxial_strain": {"(0 0 1)": {"HSE06": -228, "DD-r²SCAN": -238, "r²SCAN": -217}}, "meV_per_%_of_strain_under_uniaxial_stress": {"[1 0 0]": {"HSE06": -15, "DD-r²SCAN": -15, "r²SCAN": -11}}}}], "levels": [{"transition": "(0/-2)", "notes": ["These charges' lowest forms are different centres, on unlike sites, along unlike axes or with their parts exchanged. So this level and its shifts hold only if the defect can move from one to the other."], "above_the_valence_band_eV": {"HSE06": 1.05, "DD-r²SCAN": 1.29, "r²SCAN": 0.2}, "growth_of_its_distance_from_the_valence_band_meV_per_GPa": {"HSE06": -9, "DD-r²SCAN": -8, "r²SCAN": -9}, "growth_of_its_distance_from_the_conduction_band_meV_per_GPa": {"HSE06": 20, "DD-r²SCAN": 22, "r²SCAN": 22}}], "agreement_of_the_methods": "Each of the defect's volumes and slopes has 3 methods. Of the 9 that aren't close to zero, they differ on the sign of 1 (the uniaxial slope for the charge 0 on [1 0 0]), and their range is a median 9% of the largest size. They agree on the order of the charges' volumes.", "series_in_HSE06": {"hydrostatic_pressure": {"volume_change_%": [-1.5, 0.0, 1.5], "pressure_GPa": [3.38, 0.0, -3.06], "band_gap_eV": [5.668, 5.627, 5.598], "charge_0": {"change_in_formation_energy_meV": [345, 0, -331], "mean_distance_from_Y_to_its_7_nearest_O_Å": [2.264, 2.276, 2.288], "mean_distance_from_Y_to_its_6_nearest_O_Å": [2.245, 2.258, 2.271]}, "charge_-2": {"change_in_formation_energy_meV": [294, 0, -276], "mean_distance_from_Y_to_its_7_nearest_O_Å": [2.256, 2.268, 2.282]}, "(0/-2)_between_different_centres_above_the_valence_band_eV": [1.022, 1.047, 1.075]}, "biaxial_strain_on_(0 0 1)": {"strain_%": [-2.0, -1.0, 0.0, 1.0, 2.0], "stress_GPa": [-10.21, -4.89, 0.0, 4.36, 8.01], "volume_change_per_unit_strain": 1.42, "band_gap_eV": [5.648, 5.638, 5.627, 5.625, 5.643], "rise_of_the_valence_top_beyond_its_mean_slope_meV": [0, -1, 0, -4, -19], "charge_0": {"change_in_formation_energy_meV": [543, 270, 0, -258, -489], "mean_distance_from_Y_to_its_7_nearest_O_Å": [2.253, 2.265, 2.276, 2.287, 2.298], "mean_distance_from_Y_to_its_6_nearest_O_Å": [2.231, 2.244, 2.258, 2.271, 2.286]}, "charge_-2": {"change_in_formation_energy_meV": [466, 235, 0, -220, -402], "mean_distance_from_Y_to_its_7_nearest_O_Å": [2.247, 2.257, 2.268, 2.279, 2.292]}, "(0/-2)_between_different_centres_above_the_valence_band_eV": [1.009, 1.03, 1.047, 1.066, 1.091]}, "uniaxial_stress_along_[1 0 0]": {"strain_%": [-1.0, 0.0, 1.0], "stress_GPa": [-3.24, 0.0, 2.98], "volume_change_per_unit_strain": 0.55, "band_gap_eV": [5.607, 5.627, 5.648], "charge_0": {"change_in_formation_energy_meV": [-2, 0, 0.0], "mean_distance_from_Y_to_its_7_nearest_O_Å": [2.273, 2.276, 2.279], "mean_distance_from_Y_to_its_6_nearest_O_Å": [2.255, 2.258, 2.261]}, "charge_-2": {"change_in_formation_energy_meV": [17, 0, -14], "mean_distance_from_Y_to_its_7_nearest_O_Å": [2.264, 2.268, 2.272]}, "(0/-2)_between_different_centres_above_the_valence_band_eV": [1.057, 1.047, 1.04]}}, "run_times": ["HSE06 relaxation and search for lower states of the perfect supercell, in the DFT code (144 atoms): 38 s on one H100.", "HSE06 relaxation and search for lower states, in the DFT code, 2 runs (144 atoms): 47 to 49 s each on one H100.", "HSE06 relaxations and searches for lower states under strain of the perfect supercell, in the DFT code, 2 runs (144 atoms): 71 to 140 s each on one H200.", "HSE06 relaxations and searches for lower states under strain of the perfect supercell, in the DFT code (144 atoms): 72 s on one H100.", "HSE06 relaxations and searches for lower states under strain, in the DFT code, 2 runs (144 atoms): 262 to 336 s each on one H100.", "DD-r²SCAN relaxation and search for lower states of the perfect supercell, in the DFT code (144 atoms): 51 s on one H100.", "DD-r²SCAN relaxation and search for lower states, in the DFT code, 2 runs (144 atoms): 50 to 53 s each on one H100.", "r²SCAN relaxation and search for lower states of the perfect supercell, in the DFT code (144 atoms): 185 s on 8 vCPUs (AMD EPYC).", "r²SCAN relaxation and search for lower states, in the DFT code, 2 runs (144 atoms): 334 to 392 s each on 8 vCPUs (AMD EPYC 9755)."]}